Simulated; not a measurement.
{"formula": "FrEuCl3", "space_group": "P4/mbm", "property": "effective masses", "method": {"name": "r²SCAN+rVV10 without spin–orbit coupling or phonons, as the bare bands' conductivity masses, averaged over each edge's carriers at 300 K", "program": "The DFT code and BoltzTraP2 26.3.1"}, "notes": ["A carrier's mass is the harmonic mean over directions.", "The distance to the next band is the least at one k-point, among the states within 0.1 eV of the edge.", "A density-of-states mass is that of one band with both spins which would hold as many carriers.", "Spin–orbit coupling on its heavy atoms can change the masses markedly.", "Spin–orbit coupling splits a degenerate valence top, and can make the holes' density-of-states mass lighter.", "The moments are held in their order, which a real crystal may have lost at 300 K. Another order, even of nearly the same energy, can halve or double a heavy mass.", "r²SCAN+rVV10 puts europium's filled 4f states too high, so the holes here may be theirs where a real crystal's aren't.", "The remaining notes are on the crystal's structure and ground state.", "Nearly all the compounds of Fr from which the hull is built are copies of like elements' compounds, so a missing competing phase is likelier than usual.", "r²SCAN can make the volume of a compound of divalent Eu 5% too small.", "r²SCAN puts europium's filled 4f states too high, so the real gap may be much wider than r²SCAN's.", "With spin–orbit coupling a gap in r²SCAN+rVV10 is usually too narrow, so it needn't be nearer the real one than the gap without.", "r²SCAN+rVV10 can choose the wrong magnetic order, or give one to a crystal that really has none."], "caution": "Some of these results are doubtful; see the notes after them.", "structure": {"cell": {"a": 7.832, "c": 5.655}, "sites": [["Fr", "2c", 0, 0.5, 0.5], ["Eu", "2a", 0, 0, 0], ["Cl", "2b", 0, 0, 0.5], ["Cl", "4g", 0.2066, 0.7066, 0]], "relaxed_in": "r²SCAN+rVV10", "starting_structure": "a guess, made by putting other elements into another crystal's structure, with its cell estimated from like compounds, by learned potentials and a fit to DFT's volumes"}, "values": {"electron_mass_mₑ": 0.37, "electron_masses_by_direction_mₑ": {"in the ab plane": 0.37, "along c": 0.38}, "electron_density_of_states_mass_mₑ": 0.23, "effective_density_of_conduction_states_at_300_K_per_cm3": 2.8e+18, "conduction_bottom_at": "Γ", "distance_to_the_next_conduction_band_of_its_spin_eV": 0.2, "distance_to_the_conduction_bottom_of_the_other_spin_eV": 0.11, "hole_mass_mₑ": 15, "hole_masses_by_direction_mₑ": {"in the ab plane": 15, "along c": 16}, "hole_density_of_states_mass_mₑ": 14, "effective_density_of_valence_states_at_300_K_per_cm3": 1.3e+21, "valence_top_at": "Γ", "distance_to_the_next_valence_band_of_its_spin_eV": 0.0, "distance_to_the_valence_top_of_the_other_spin_eV": "over 3"}, "ground_state": {"method": "r²SCAN+rVV10", "program": "dft", "energy_above_hull_meV_per_atom": 0, "magnetic_order": "ferromagnetic"}, "notes_on_the_results": {"notes": ["Holes, whose edge lies at Γ: 14.8 mₑ in the ab plane and 16.1 along c, with a harmonic mean of 15.2. Their density-of-states mass, that of one band with both spins which would hold as many carriers as all their valleys do, is 13.7 mₑ. Two bands of one spin meet at the edge, to within 5 meV. The other spin's edge lies about 4.67 eV lower.", "The gap of these bands, 0.96 eV, is well under HSE06's, 2.91, so their edges may be other states than the real ones, or have other shapes."], "on_the_method": {"known_error": "We have no test on magnets or on bands as narrow as its holes', whose masses depend strongly on the functional, and whose real carriers often hop as small polarons."}}, "run_times": {"this_property": ["r²SCAN+rVV10 single point with band energies, 6 runs (10 atoms, 128 k-points, spin-polarised): from 49 s (bands at 40 k-points) to 4.0 min (bands at 320 k-points) on 16 vCPUs (Intel Xeon), summing to 9.9 min.", "BoltzTraP2, band interpolation and Boltzmann transport (10 atoms, 18 bands, 206 irreducible k-points): 10 s on 4 vCPUs (Intel Xeon).", "Together these used 2.7 vCPU-hours."]}}